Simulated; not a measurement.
{"property": "how strain changes a point defect's energies", "host": "zinc-blende GaP", "formula": "GaP", "defect": "Te on a site of P paired with an interstitial H", "symbol": "Te_P–H_i", "method": "Plane-wave PAW DFT, in a supercell of 256 sites with one k-point away from Γ, Gaussian smearing of 0.01 eV and no symmetry, at 0 K and without vibrations, dispersion or spin–orbit coupling. Each charge starts from its own lowest site, structure and spin, which a search of many sites, rebonded shapes and random moves had found in r²SCAN and HSE06, without strain and with an older build. HSE06 relaxed the atoms to 0.005 eV/Å without strain, and to 0.01 at each strain of the series. DD-r²SCAN and r²SCAN each moved the atoms again, without strain. Each method has its own lattice and elastic constants, and its cutoff's middle is 510 eV in HSE06, 570 eV in DD-r²SCAN and 570 eV in r²SCAN. DD-r²SCAN is a dielectric-dependent global hybrid on r²SCAN, whose 10.7% of exact exchange is the inverse of r²SCAN's optical permittivity. G₀W₀ gives only the slope of the host's gap, on r²SCAN's orbitals and lattice and among 6×6×6 k-points. Each relaxed cell was searched for lower electronic states. A strained one starts from the unstrained structure and magnetic order, so another form may come lower under strain. Dipoles come from the stress less the perfect supercell's, averaged over the defect's own symmetry.", "known_error": "Against measurements, and as a share of their mean size, HSE06 missed the volumes of 12 dopants in Si, Ge, GaAs and diamond by 20% on average, the pressure shifts of 16 levels in Si, Ge, GaAs and InP by 19%, and the traceless dipoles of 6 defects in Si and diamond by 26%, with every clear sign right. Most of those levels' shifts are largely the band's own. No other host was checked, and so no oxide or nitride.", "definitions": "Strain and stress are positive in tension. The conventional cell's a lies along x and its b in the plane of x and y, and tensors are listed as xx, yy, zz, yz, xz and xy. The elastic dipole is minus the formation energy's slope in the strain, with the atoms' chemical potentials fixed. The relaxation volume is that energy's slope in the pressure, where 1 Å³ is 6.24 meV/GPa. It's the crystal's change of volume at a fixed number of sites. An atom's listed neighbours are only its nearest, and may leave out bonds that are over about a tenth longer. Under biaxial strain the crystal is a film on the named plane with a free face, and under uniaxial stress a bar along the named direction with free sides, both by linear elasticity.", "notes": ["By the search it can also take the charge +2, at which it wasn't strained."], "host_crystal": {"space_group": "F-43m", "a_b_c_Å": {"HSE06": [5.465, 5.465, 5.465], "DD-r²SCAN": [5.444, 5.444, 5.444], "r²SCAN": [5.452, 5.452, 5.452]}, "volume_per_atom_Å3": {"HSE06": 20.4, "DD-r²SCAN": 20.17, "r²SCAN": 20.26}, "bulk_modulus_GPa": {"HSE06": 88, "DD-r²SCAN": 91, "r²SCAN": 88}, "elastic_constants_in_HSE06_GPa": {"C11": 142, "C12": 61, "C44": 72}, "band_gap_eV": {"HSE06": 2.27, "DD-r²SCAN": 2.35, "r²SCAN": 1.85}, "gap_under_pressure_meV_per_GPa": {"HSE06": -19.7, "DD-r²SCAN": -18.0, "r²SCAN": -19.1, "G₀W₀": -13.3}}, "states": [{"charge": 0, "net_spin_μB": 0, "structure_in_HSE06": {"point_group_within_0.04_Å": "3m", "in_words": "One H lies between the sites, with 1 Ga at 1.63 Å. One Te has 3 Ga at 2.62 Å and 1 Ga at 3.05 Å, and lies 0.15 Å from a site of P, which in the perfect crystal has 4 neighbours at a mean 2.37 Å. The host's other largest moves are Ga by 0.83 Å.", "nearest_atoms_Å": ["H -1.35 -1.35 1.35", "Te 1.35 1.35 -1.35", "Ga -0.41 -0.41 0.41", "Ga -0.03 2.92 -2.92", "Ga 2.92 2.92 0.03", "Ga 2.92 -0.03 -2.92"]}, "Bader_charges_and_volumes_in_HSE06": "H -0.48 e and 6.0 Å³; Te -0.59 e and 35.7 Å³; the perfect host's Ga +0.97 e and 14.6 Å³; the perfect host's P -0.97 e and 26.2 Å³", "elastic_dipole_eV": {"HSE06": [9.7, 9.7, 9.7, 0.0, 0.0, 0.0], "DD-r²SCAN": [10.2, 10.2, 10.2, 0.0, 0.0, 0.0], "r²SCAN": [10.0, 10.0, 10.0, 0.0, 0.0, 0.0]}, "relaxation_volume_Å3": {"HSE06": 17.8, "DD-r²SCAN": 18.0, "r²SCAN": 18.3}, "slopes_of_the_formation_energy": {"meV_per_%_of_biaxial_strain": {"(0 0 1)": {"HSE06": -111, "DD-r²SCAN": -117, "r²SCAN": -115}}, "meV_per_%_of_strain_under_uniaxial_stress": {"[1 1 0]": {"HSE06": -54, "DD-r²SCAN": -57, "r²SCAN": -56}}}}], "agreement_of_the_methods": "Each of the defect's volumes and slopes has 3 methods. Of the 3 that aren't close to zero, they agree on every sign, and their range is a median 5% of the largest size.", "series_in_HSE06": {"hydrostatic_pressure": {"volume_change_%": [-1.5, 0.0, 1.5], "pressure_GPa": [1.36, 0.0, -1.27], "band_gap_eV": [2.246, 2.271, 2.295], "charge_0": {"change_in_formation_energy_meV": [148, 0, -144], "mean_distance_from_H_to_its_1_nearest_Ga_Å": [1.625, 1.626, 1.626], "mean_distance_from_Te_to_its_3_nearest_Ga_Å": [2.605, 2.616, 2.627]}}, "biaxial_strain_on_(0 0 1)": {"strain_%": [-2.0, -1.0, 0.0, 1.0, 2.0], "stress_GPa": [-3.21, -1.55, 0.0, 1.46, 2.82], "volume_change_per_unit_strain": 1.14, "band_gap_eV": [2.047, 2.16, 2.271, 2.114, 1.96], "charge_0": {"change_in_formation_energy_meV": [228, 113, 0, -110, -217], "mean_distance_from_H_to_its_1_nearest_Ga_Å": [1.625, 1.625, 1.626, 1.626, 1.625], "mean_distance_from_Te_to_its_3_nearest_Ga_Å": [2.6, 2.608, 2.616, 2.624, 2.633]}}, "uniaxial_stress_along_[1 1 0]": {"strain_%": [-1.0, 0.0, 1.0], "stress_GPa": [-1.5, 0.0, 1.44], "volume_change_per_unit_strain": 0.56, "band_gap_eV": [2.176, 2.271, 2.184], "charge_0": {"change_in_formation_energy_meV": [53, 0, -56], "mean_distance_from_H_to_its_1_nearest_Ga_Å": [1.626, 1.626, 1.626], "mean_distance_from_Te_to_its_3_nearest_Ga_Å": [2.614, 2.616, 2.618]}}}, "run_times": ["HSE06 relaxation and search for lower states of the perfect supercell, in the DFT code (256 atoms): 81 s on one H100.", "HSE06 relaxation and search for lower states, in the DFT code (257 atoms): 98 s on one H100.", "HSE06 relaxations and searches for lower states under strain of the perfect supercell, in the DFT code, 3 runs (256 atoms): 134 to 250 s each on one H200.", "HSE06 relaxations and searches for lower states under strain, in the DFT code (257 atoms): 712 s on one H100.", "DD-r²SCAN relaxation and search for lower states of the perfect supercell, in the DFT code (256 atoms): 99 s on one H200.", "DD-r²SCAN relaxation and search for lower states, in the DFT code (257 atoms): 120 s on one H100.", "r²SCAN relaxation and search for lower states of the perfect supercell, in the DFT code (256 atoms): 223 s on 32 vCPUs (AMD EPYC).", "r²SCAN relaxation and search for lower states, in the DFT code (257 atoms): 407 s on 32 vCPUs (AMD EPYC 9755)."]}